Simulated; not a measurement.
{"material": "I4₁/amd Sn(100) on P6₃mc ZnO(0001)A", "family": "metals on semiconductors and insulators", "design": {"substrate": "ZnO", "film": "Sn", "fit": 1}, "method": "One abrupt interface between two stoichiometric slabs in vacuum, at 0 K, with the film strained to the substrate. Indices are on the axes of each space group's standard setting. Each crystal was relaxed beforehand in r²SCAN+rVV10 in VASP. The learned potential PET-MAD ranked its faces and endings, and with D3 chose the arrangement, and but for magnetic metals and some other magnets set the film's thinning and inner displacements and each slab's far face, which DFT holds as they are. r²SCAN+rVV10 in our DFT code (PAW, 480 eV, dipole correction) relaxed up to 6 Å on each side of the interface, and the same atoms of each slab alone, for up to three pairs of endings. The values are those of the pair with the highest work of separation less the cost of its two cuts, which is the potential's less what the bare slabs gain in DFT. Band edges are those of the unstrained bulk crystals in HSE06, plus any spin–orbit shift from r²SCAN in VASP, lined up by the atoms' potentials in each slab's middle, and followed to the interface along any field there.", "check_against_measurements": {"summary": "The barriers were compared with published measurements on 249 pairs, whatever face was measured and with a pair's two barriers related by its measured gap, and were 0.45 eV off for electrons and 0.53 for holes (root mean square), with the largest misses on wide gaps. Their differences between two substrates under one metal beat predicting none, though for electrons only narrowly without the gaps of over 5 eV, but those between two metals on one substrate didn't: they were 0.44 eV off against 0.38, though 70% of those measured at 0.2 eV or more had the right sign. The works were compared with those of 62 pairs, mostly from liquid drops on ceramics or glass and then raised by 28% (the median by which the solid metals' calculated surface energies exceed their liquids' measured surface tensions), and were 0.76 J/m² too high on average, most of all on nitrides, SiC and diamond, and their differences were worse than predicting none (1.04 against 0.54 J/m²). The dipole is unchecked. Where two metals' barriers were calculated to differ by 0.65 eV or more, the measured difference was typically a third of that, so a ranking of metals is the calculation's, and may not hold in real contacts. The 25 electron barriers that were calculated at 0.6 eV or less, with 1.5 eV or more for holes, were 0.5 eV too low on average. About a fifth of the library was added after this comparison: most of its magnets, ordered alloys and semimetals, every crystal of over 24 atoms, and those with Pr, Nd or a noble gas. Eleven electron barriers with those metals, seven of them Cr's, were then 0.77 eV off, or 0.43 without Cr on BN, which was 2.2 eV too low. Three more were stopped unfinished.", "properties": {"electron barrier": {"bar": "missed, with an error in a change of substrate of 0.63 eV, against a bar of 0.40 and 1.31 for predicting no change", "least_change_taken_as_resolved": "0.65 eV"}, "hole barrier": {"bar": "missed, with an error in a change of substrate of 0.80 eV, against a bar of 0.40 and 1.71 for predicting no change", "least_change_taken_as_resolved": "0.8 eV"}}, "failed": {"a barrier's change between two metals on one substrate": "an error of 0.44 eV, against a bar of 0.40 and 0.38 for predicting no change", "work of separation": "an error in a change of 1.04 J/m², against a bar of 0.45 and 0.54 for predicting no change"}}, "known_limit": "Against measurements of liquid metals on crystals with a gap, this method's works of separation did worse than predicting no change. They are those of ideal, clean faces, and can be many times the measured ones, above all on diamond, SiC and nitrides.", "warnings": ["Nothing tests how far the two crystals would react in time, or whether this interface could be grown. Other faces, endings or oxygen contents can give very different values."], "caution": "Some of these results are doubtful; see the notes after them.", "substrate": {"formula": "ZnO", "space_group": "P6_3mc", "lattice_lengths_A": [3.232, 3.232, 5.202], "face": "(0001)A", "cells_in_the_ending": 4, "outer_planes_before_relaxing": "Zn₃, O₄ at 0.6 Å, Zn₄ at 2.6 Å", "on_the_relaxed_bare_face": "each element's outermost atom lies at a depth of 0.0 Å for Zn and 0.2 Å for O", "hse06_gap_eV": 2.52, "r2scan_rvv10_gap_without_spin_orbit_coupling_eV": 1.19, "spin_orbit_coupling_included": true, "bare_ionisation_energy_eV": 6.13, "bare_electron_affinity_eV": 3.61}, "film": {"formula": "Sn", "space_group": "I4_1/amd", "lattice_lengths_A": [5.836, 5.836, 3.185], "face": "(100)", "cells_in_the_ending": 1, "outer_planes_before_relaxing": "Sn₂, Sn₂ at 2.9 Å", "note": "The lattice lengths are the unstrained crystal's, and the bare levels the strained film's.", "bare_work_function_eV": 4.11}, "fit": "2 cells of Sn(100) on 4 of ZnO(0001)A, with [01-1] along [11-20], in 36.2 Å² and 88 atoms; the film is strained by +1.5% and −4.1% in the plane and +1.7% along its normal", "values": {"electron_barrier_eV": -0.03, "hole_barrier_eV": 2.55, "work_of_separation_J_per_m2": 1.51, "shortest_distance_across_A": 2.17, "interface_dipole_eV": 0.53}, "standard_errors": {"electron_barrier_eV": 0.2, "hole_barrier_eV": 0.2, "interface_dipole_eV": 0.2}, "definitions": {"electron_barrier_eV": "The substrate's conduction edge less the Fermi level.", "hole_barrier_eV": "The Fermi level less the substrate's valence edge.", "work_of_separation_J_per_m2": "The energy to part the interface into two relaxed slabs, with the film still strained.", "shortest_distance_across_A": "The shortest distance between an atom of the substrate and one of the film.", "interface_dipole_eV": "How far joining raises the film's levels against the substrate's, from where a common vacuum level puts them.", "standard_errors": "Rough allowances for tied endings, a field in a slab, charge in r²SCAN's bands or a semimetal's gap on the k-mesh. They aren't statistical, and leave out the method's own error."}, "search": ["the learned potential PET-MAD, with D3's dispersion, relaxed 32 placings of 2 pairs of endings, and has a work of separation of 1.54 J/m² for this one", "ZnO(0001)A is made neutral by a partly filled outer plane, and ends, before relaxing and in 4 cells of its face, in Zn₃, O₄ at 0.6 Å, Zn₄ at 2.6 Å", "Sn ends, before relaxing and in one cell of its face, in Sn₂, Sn₂ at 2.9 Å"], "other_endings": ["in the same DFT with ZnO ending in O, Zn₄ at 2.0 Å, O₄ at 2.6 Å, which ranks 0.17 J/m² behind: electron barrier 0.12 eV, hole barrier 2.40 eV, dipole −0.89 eV and work of separation 1.37 J/m², with a bare ionisation energy of 7.41 eV for ZnO and Sn–O nearest across (its joined cell's furthest atom, of Sn, moved 0.60 Å; less sure, for charge in r²SCAN's own bands, states deep in a bare slab's gap, a rearranged bare slab and a slab that may have changed form)"], "bonding": "shortest distance across 2.17 Å (Sn–O, the film's atom first); contacts within 1.17 times their covalent radii and 0.7 Å of both atoms' shortest: Sn–O 8.3 per nm² at 2.17–2.18 Å, Sn–Zn 8.3 per nm² at 2.67–2.70 Å", "structure": {"cell_A": [[6.464, 0.0, 0.0], [-3.232, 5.598, 0.0], [0.0, 0.0, 48.0]], "symbols": "Zn O O O O Zn Zn Zn Zn O O O O Zn Zn Zn Zn O O O O Zn Zn Zn Zn O O O O Zn Zn Zn Zn O O O O Zn Zn Zn Zn O O O O Zn Zn Zn Zn O O O O Zn Zn Zn Zn O O O O Zn Zn Zn Zn O O O O Zn Zn Zn Sn Sn Sn Sn Sn Sn Sn Sn Sn Sn Sn Sn Sn Sn Sn Sn", "substrate_atoms": 72, "positions_from_the_learned_potential_A": [[-1.61, 2.81, 7.08], [4.85, 1.05, 7.92], [3.32, 3.68, 7.92], [1.62, 0.94, 8.0], [-0.09, 3.69, 7.92], [1.62, 4.67, 8.32], [3.12, 1.81, 8.69], [-1.62, 4.8, 8.7], [0.11, 1.8, 8.69], [1.62, 4.66, 10.4], [3.23, 1.87, 10.64], [-1.62, 4.66, 10.64], [-0.01, 1.87, 10.64], [4.85, 0.89, 11.19], [3.19, 3.75, 11.19], [1.61, 0.93, 11.23], [0.04, 3.75, 11.19], [4.85, 0.93, 13.17], [3.23, 3.73, 13.17], [1.62, 0.93, 13.17], [-0.0, 3.73, 13.17], [1.62, 4.66, 13.8], [3.23, 1.87, 13.8], [-1.62, 4.66, 13.8], [-0.0, 1.87, 13.8], [1.62, 4.66, 15.77], [3.23, 1.87, 15.77], [-1.62, 4.66, 15.77], [-0.0, 1.87, 15.77], [4.85, 0.93, 16.4], [3.23, 3.73, 16.4], [1.62, 0.93, 16.4], [-0.0, 3.73, 16.4], [4.85, 0.93, 18.37], [3.23, 3.73, 18.37], [1.62, 0.93, 18.37], [-0.0, 3.73, 18.37], [1.62, 4.66, 19.0], [3.23, 1.87, 19.0], [-1.62, 4.66, 19.0], [-0.0, 1.87, 19.0], [1.62, 4.66, 20.98], [3.23, 1.87, 20.98], [-1.62, 4.66, 20.98], [-0.0, 1.87, 20.98], [4.85, 0.93, 21.6], [3.23, 3.73, 21.6], [1.62, 0.93, 21.6], [-0.0, 3.73, 21.6], [4.85, 0.93, 23.58], [3.23, 3.73, 23.58], [1.62, 0.93, 23.58], [-0.0, 3.73, 23.58], [1.62, 4.66, 24.2], [3.23, 1.87, 24.2], [-1.62, 4.66, 24.2], [-0.0, 1.87, 24.2], [1.62, 4.67, 26.18], [3.24, 1.87, 26.2], [-1.62, 4.66, 26.2], [-0.01, 1.87, 26.2], [4.85, 0.92, 26.79], [3.22, 3.73, 26.78], [1.62, 0.93, 26.76], [0.01, 3.74, 26.77], [4.86, 0.88, 28.79], [3.19, 3.74, 28.78], [1.62, 0.94, 28.75], [0.04, 3.77, 28.78], [3.22, 1.86, 29.45], [-1.62, 4.67, 29.4], [0.02, 1.87, 29.39], [1.45, 5.0, 40.92], [-1.67, 4.8, 40.91], [-1.81, 5.03, 37.94], [1.58, 4.76, 37.95], [1.41, 5.06, 35.01], [-1.71, 4.73, 34.96], [-1.65, 4.84, 32.06], [1.62, 4.65, 29.98], [3.06, 2.2, 40.92], [-0.05, 2.0, 40.91], [-0.19, 2.23, 37.94], [3.2, 1.96, 37.95], [3.01, 2.27, 34.91], [0.01, 1.99, 34.96], [-0.11, 1.97, 32.06], [3.43, 1.54, 32.09]], "relaxed_positions_A": [[-1.61, 2.81, 7.08], [4.85, 1.05, 7.92], [3.32, 3.68, 7.92], [1.62, 0.94, 8.0], [-0.09, 3.69, 7.92], [1.62, 4.67, 8.32], [3.12, 1.81, 8.69], [-1.62, 4.8, 8.7], [0.11, 1.8, 8.69], [1.62, 4.66, 10.4], [3.23, 1.87, 10.64], [-1.62, 4.66, 10.64], [-0.01, 1.87, 10.64], [4.85, 0.89, 11.19], [3.19, 3.75, 11.19], [1.61, 0.93, 11.23], [0.04, 3.75, 11.19], [4.85, 0.93, 13.17], [3.23, 3.73, 13.17], [1.62, 0.93, 13.17], [0.0, 3.73, 13.17], [1.62, 4.66, 13.8], [3.23, 1.87, 13.8], [-1.62, 4.66, 13.8], [0.0, 1.87, 13.8], [1.62, 4.66, 15.77], [3.23, 1.87, 15.77], [-1.62, 4.66, 15.77], [0.0, 1.87, 15.77], [4.85, 0.93, 16.4], [3.23, 3.73, 16.4], [1.62, 0.93, 16.4], [0.0, 3.73, 16.4], [4.85, 0.93, 18.37], [3.23, 3.73, 18.37], [1.62, 0.93, 18.37], [0.0, 3.73, 18.37], [1.62, 4.66, 19.0], [3.23, 1.87, 19.0], [-1.62, 4.66, 19.0], [0.0, 1.87, 19.0], [1.62, 4.66, 20.98], [3.23, 1.87, 20.98], [-1.62, 4.66, 20.98], [0.0, 1.87, 20.98], [4.85, 0.93, 21.6], [3.23, 3.73, 21.6], [1.62, 0.93, 21.6], [0.0, 3.73, 21.6], [4.85, 0.93, 23.58], [3.23, 3.73, 23.58], [1.62, 0.93, 23.58], [0.0, 3.73, 23.58], [1.62, 4.66, 24.2], [3.23, 1.87, 24.2], [-1.62, 4.66, 24.2], [0.0, 1.87, 24.2], [1.62, 4.67, 26.17], [3.24, 1.87, 26.18], [-1.62, 4.66, 26.19], [-0.01, 1.87, 26.19], [4.85, 0.92, 26.8], [3.22, 3.73, 26.79], [1.62, 0.94, 26.78], [0.01, 3.74, 26.78], [4.85, 0.9, 28.79], [3.19, 3.74, 28.77], [1.62, 0.94, 28.76], [0.02, 3.76, 28.77], [3.22, 1.87, 29.5], [-1.63, 4.68, 29.42], [0.02, 1.87, 29.42], [1.41, 5.03, 40.89], [-1.71, 4.83, 40.89], [-1.85, 5.07, 37.92], [1.55, 4.79, 37.92], [1.41, 5.03, 34.81], [-1.57, 4.69, 34.97], [-1.6, 4.81, 32.08], [1.62, 4.65, 29.95], [3.03, 2.23, 40.89], [-0.09, 2.03, 40.89], [-0.23, 2.27, 37.92], [3.16, 1.99, 37.92], [2.96, 2.39, 34.9], [0.0, 1.88, 34.97], [-0.13, 1.88, 32.09], [3.44, 1.53, 32.16]], "largest_force_eV_per_A": 0.022}, "notes_on_the_results": {"warnings": ["Alone, the slab of ZnO carries a field, by which its bare levels were moved 0.72 eV.", "Alone, the slab of ZnO has states deep in its gap, as a face that isn't fully reconstructed does. Its bare levels, the dipole and the work may therefore be far from a real surface's, and so may the line-up where the crystals hardly bond.", "The Fermi level has reached r²SCAN's own conduction band, whose carriers hold it back, so the barriers are less sure. The edges are read just behind the relaxed atoms.", "A negative barrier's size isn't reliable, since the edges were corrected after the charge had settled, and the k-mesh misses the band's extremum. It means that there is little or no barrier, and that the other is about the gap.", "The joined cell has rearranged, moving an atom of Sn in Sn by 2.0 Å, and another search could end elsewhere.", "In the joined cell, through much of the slab of Sn, some distances between neighbours have changed by about 0.4 Å beyond any strain, so it may no longer have the structure that is named."]}, "run_times": ["structure search with the learned potential PET-MAD and D3 (88 atoms): 188 s on 16 vCPUs (AMD EPYC).", "r²SCAN+rVV10 potentials and edges of a bulk crystal in our DFT code (4 atoms): 4 s on 16 vCPUs (AMD EPYC).", "HSE06 band edges of a bulk crystal in our DFT code (4 atoms): 13 s on 16 vCPUs (Intel Xeon).", "r²SCAN+rVV10 relaxation of a slab in our DFT code, 5 runs (16 to 88 atoms): 49 to 826 s each on 16 vCPUs (Intel Xeon).", "r²SCAN+rVV10 single point of a slab in our DFT code, 5 runs (16 to 88 atoms): 32 to 208 s each on 16 vCPUs (AMD EPYC, Intel Xeon)."]}